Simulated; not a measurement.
{"series": "Ordered monolayers: R–SH → RS* + ½ H₂; bare Cu(100); 3.16 molecules per nm²", "what_changes": "the tail", "about": "These values are gathered from the members' own records, and the series may have further members that aren't given here. A pair of members is compared in the methods that have both. The methods disagree on it if two put it in opposite orders, each by more than any stated margin, and it's otherwise too close to tell if one is within that margin. Signs are counted likewise. A percentage is null where the mean size is within the margin. Agreement between methods doesn't show that they're right.", "quantities": [{"quantity": "the energy of the equation, per molecule, in eV", "methods_and_checks": ["Plane-wave PAW DFT in VASP 6.6.1, at 0 K with no vibrations. rev-vdW-DF2 relaxed the structures, and r²SCAN+rVV10, optB88-vdW and BEEF-vdW are single points on those. These calculations missed our marks against measured monolayers, as their changes of work function are off by 69 to 87%, mostly too negative, and their energies are unchecked. A second, harder search of 55 random layers found a packing over 0.1 eV lower for 3 of them, by up to 0.3 eV (16%). It moved their changes of work function, which depend strongly on the packing, by about 0.14 eV (12%) on average, and by up to 1.6 eV."], "members": [{"member": "R = 1H,1H,2H,2H-perfluorohexyl", "rev-vdW-DF2": -1.84, "r²SCAN+rVV10": -2.25, "optB88-vdW": -2.04, "BEEF-vdW": -1.51}, {"member": "R = pentafluorophenyl", "rev-vdW-DF2": -1.68, "r²SCAN+rVV10": -2.09, "optB88-vdW": -1.79, "BEEF-vdW": -1.35}, {"member": "R = 1H,1H,2H,2H-perfluorodecyl", "rev-vdW-DF2": -2.07, "r²SCAN+rVV10": -2.59, "optB88-vdW": -2.54, "BEEF-vdW": -1.86}, {"member": "R = 12,12,12-trifluorododecyl", "rev-vdW-DF2": -2.43, "r²SCAN+rVV10": -2.74, "optB88-vdW": -2.8, "BEEF-vdW": -1.93}], "agreement": {"margin": 0.1, "all methods": {"on_each_member's_sign": {"agree": 4, "disagree": 0}, "on_each_pair's_order": {"agree": 5, "disagree": 0, "too_close_to_tell": 1}}, "r²SCAN+rVV10 against rev-vdW-DF2": {"on_each_member's_sign": {"agree": 4, "disagree": 0}, "on_each_pair's_order": {"agree": 6, "disagree": 0}, "mean_difference": -0.412, "mean_absolute_difference_as_percent_of_the_mean_size": 20.6, "mean_absolute_difference_in_changes_between_members_as_percent_of_their_mean_size": 25.4}, "optB88-vdW against rev-vdW-DF2": {"on_each_member's_sign": {"agree": 4, "disagree": 0}, "on_each_pair's_order": {"agree": 6, "disagree": 0}, "mean_difference": -0.287, "mean_absolute_difference_as_percent_of_the_mean_size": 14.3, "mean_absolute_difference_in_changes_between_members_as_percent_of_their_mean_size": 50.4}, "BEEF-vdW against rev-vdW-DF2": {"on_each_member's_sign": {"agree": 4, "disagree": 0}, "on_each_pair's_order": {"agree": 5, "disagree": 0, "too_close_to_tell": 1}, "mean_difference": 0.342, "mean_absolute_difference_as_percent_of_the_mean_size": 17.1, "mean_absolute_difference_in_changes_between_members_as_percent_of_their_mean_size": 35.1}}}, {"quantity": "the change of work function, in eV", "methods_and_checks": ["Plane-wave PAW DFT in VASP 6.6.1, at 0 K with no vibrations. rev-vdW-DF2 relaxed the structures, and r²SCAN+rVV10, optB88-vdW and BEEF-vdW are single points on those. These calculations missed our marks against measured monolayers, as their changes of work function are off by 69 to 87%, mostly too negative, and their energies are unchecked. A second, harder search of 55 random layers found a packing over 0.1 eV lower for 3 of them, by up to 0.3 eV (16%). It moved their changes of work function, which depend strongly on the packing, by about 0.14 eV (12%) on average, and by up to 1.6 eV."], "members": [{"member": "R = 1H,1H,2H,2H-perfluorohexyl", "rev-vdW-DF2": 0.11, "r²SCAN+rVV10": 0.07, "optB88-vdW": 0.11, "BEEF-vdW": 0.27}, {"member": "R = pentafluorophenyl", "rev-vdW-DF2": 0.31, "r²SCAN+rVV10": 0.24, "optB88-vdW": 0.35, "BEEF-vdW": 0.51}, {"member": "R = 1H,1H,2H,2H-perfluorodecyl", "rev-vdW-DF2": 0.17, "r²SCAN+rVV10": 0.14, "optB88-vdW": 0.18, "BEEF-vdW": 0.33}, {"member": "R = 12,12,12-trifluorododecyl", "rev-vdW-DF2": -0.72, "r²SCAN+rVV10": -0.76, "optB88-vdW": -0.71, "BEEF-vdW": -0.58}], "agreement": {"margin": 0.3, "all methods": {"on_each_member's_sign": {"agree": 1, "disagree": 0, "too_close_to_tell": 3}, "on_each_pair's_order": {"agree": 3, "disagree": 0, "too_close_to_tell": 3}}, "r²SCAN+rVV10 against rev-vdW-DF2": {"on_each_member's_sign": {"agree": 1, "disagree": 0, "too_close_to_tell": 3}, "on_each_pair's_order": {"agree": 3, "disagree": 0, "too_close_to_tell": 3}, "mean_difference": -0.045, "mean_absolute_difference_as_percent_of_the_mean_size": 13.7, "mean_absolute_difference_in_changes_between_members_as_percent_of_their_mean_size": 3.8}, "optB88-vdW against rev-vdW-DF2": {"on_each_member's_sign": {"agree": 2, "disagree": 0, "too_close_to_tell": 2}, "on_each_pair's_order": {"agree": 3, "disagree": 0, "too_close_to_tell": 3}, "mean_difference": 0.015, "mean_absolute_difference_as_percent_of_the_mean_size": 4.6, "mean_absolute_difference_in_changes_between_members_as_percent_of_their_mean_size": 3.8}, "BEEF-vdW against rev-vdW-DF2": {"on_each_member's_sign": {"agree": 2, "disagree": 0, "too_close_to_tell": 2}, "on_each_pair's_order": {"agree": 3, "disagree": 0, "too_close_to_tell": 3}, "mean_difference": 0.165, "mean_absolute_difference_as_percent_of_the_mean_size": 50.4, "mean_absolute_difference_in_changes_between_members_as_percent_of_their_mean_size": 5.7}}}]}